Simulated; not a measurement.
{"formula": "InTa4Te6Se2", "space_group": "Imm2", "property": "Bader charges", "method": {"name": "r²SCAN+rVV10, with Bader's analysis of the density", "program": "our DFT code", "known_error": "In our tests on over 100 crystals, our DFT code's and VASP's mean charges of an element differed by 0.01 e in the median, and by about 0.3 e at most, in perchlorates, where our DFT code's match a calculation with all the electrons."}, "notes": ["Sites are numbered by element in the order of the structure's list, and are given only where an element's atoms differ by 0.05 e or more.", "A Bader charge is not an oxidation state: in a salt it's usually smaller, and in an alloy it also counts how the atoms share the space.", "Our own script averages the atoms' charges, and gives any maximum of the density on a bond between two like atoms of a non-metal or metalloid to those atoms.", "The values leave out spin–orbit coupling.", "The remaining notes are on the crystal's structure and ground state.", "r²SCAN+rVV10 can choose the wrong magnetic order, or give one to a crystal that really has none."], "caution": "The crystal's structure or ground state is in some doubt; see the notes after the results.", "structure": {"cell": {"a": 7.798, "b": 8.037, "c": 11.073}, "sites": [["In", "2a", 0, 0, 0], ["Ta", "4c", 0.1852, 0, 0.4184], ["Ta", "4d", 0, 0.2093, 0.6088], ["Te", "4c", 0.266, 0, 0.6599], ["Te", "4c", 0.2745, 0, 0.1526], ["Te", "4d", 0, 0.2884, 0.8739], ["Se", "4d", 0, 0.2589, 0.3846]], "relaxed_in": "r²SCAN+rVV10", "starting_structure": "a guess, made by putting other elements into another crystal's structure, and relaxing or resizing it with learned potentials"}, "values": {"mean_charges_e": {"In": 0.76, "Ta": 1.28, "Te": -0.68, "Se": -0.89}, "charges_of_unlike_sites_e": {"Ta1": 1.24, "Ta2": 1.32}, "mean_basin_volumes_Å3": {"In": 22.7, "Ta": 16.0, "Te": 33.7, "Se": 29.1}}, "ground_state": {"method": "r²SCAN+rVV10", "program": "our DFT code", "energy_above_hull_meV_per_atom": 4, "magnetic_order": "ferromagnetic", "kind_of_order_is_decided_in_this_method": false}, "notes_on_the_results": {"notes": ["The remaining notes are on the crystal's structure and ground state.", "The magnetic order is undecided, since the lowest states are too close to rank with confidence.", "The gap depends on the order: in r²SCAN+rVV10 and on the same k-points, another state, with opposed spins and no net moment, has a gap that is 0.06 eV wider.", "In r²SCAN+rVV10, a gap as narrow as this crystal's is often half the real one, or less."]}, "run_times": {"this_property": ["Our DFT code, r²SCAN+rVV10 single point with Bader charges (13 atoms, 128 k-points, spin-polarised): 78 s on 16 vCPUs (Intel Xeon)."]}}